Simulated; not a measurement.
{"formula": "Ba2TiSe5", "space_group": "P2_1/c", "property": "effective masses", "method": {"name": "r²SCAN+rVV10 without spin–orbit coupling or phonons, as the bare bands' conductivity masses, averaged over each edge's carriers at 300 K", "program": "The DFT code and BoltzTraP2 26.3.1"}, "notes": ["A carrier's mass is the harmonic mean over directions.", "The distance to the next band is the least at one k-point, among the states within 0.1 eV of the edge.", "Coordinates of k are in the reciprocal axes of the conventional cell.", "The remaining notes are on the crystal's structure and ground state.", "The gap in r²SCAN+rVV10 is typically 20 to 30% too narrow, by our tests."], "caution": "Some of these results are doubtful; see the notes after them.", "values": {"electron_mass_mₑ": 5.2, "electron_masses_by_direction_mₑ": {"along b": 3.8, "at 3° from a": 4.5, "at 3° from the normal to the ab plane": 11}, "electron_density_of_states_mass_mₑ": 9.4, "effective_density_of_conduction_states_at_300_K_per_cm3": 7.3e+20, "conduction_bottom_at": "near k = (0, 0.33, 0)", "distance_to_the_next_conduction_band_eV": 0.0, "hole_mass_mₑ": 1.7, "hole_masses_by_direction_mₑ": {"at 2° from a": 1.0, "along b": 1.3, "at 2° from the normal to the ab plane": 20}, "hole_density_of_states_mass_mₑ": 4.1, "effective_density_of_valence_states_at_300_K_per_cm3": 2.1e+20, "valence_top_at": "near k = (0.46, 0, −0.35)", "distance_to_the_next_valence_band_eV": 0.0}, "structure": {"cell": {"a": 8.889, "b": 8.906, "c": 12.683, "beta": 113.83}, "sites": [["Ba", "4e", 0.0413, 0.1615, 0.3469], ["Ba", "4e", 0.4368, 0.1301, 0.1706], ["Ti", "4e", 0.2843, 0.7059, 0.9767], ["Se", "4e", 0.0223, 0.2211, 0.0894], ["Se", "4e", 0.173, 0.5283, 0.4138], ["Se", "4e", 0.26, 0.5016, 0.0966], ["Se", "4e", 0.277, 0.6095, 0.8013], ["Se", "4e", 0.4417, 0.2009, 0.9082]], "relaxed_in": "r²SCAN+rVV10", "starting_structure": "a guess, made by putting other elements into another crystal's structure, and relaxing or resizing it with learned potentials"}, "ground_state": {"method": "r²SCAN+rVV10", "program": "dft", "energy_above_hull_meV_per_atom": 0, "magnetic_order": "none"}, "notes_on_the_results": {"on_the_method": {"known_error": "We have no test on bands as narrow as its electrons', whose masses depend strongly on the functional, and whose real carriers often hop as small polarons, while in our tests the holes' masses of nine semiconductors were 13% off HSE06's."}}, "run_times": {"this_property": ["r²SCAN+rVV10 single point with band energies, 7 runs (32 atoms, 12 k-points): from 11 s (bands at 2 k-points) to 3.3 min (bands at 320 k-points) on 16 vCPUs (AMD EPYC), summing to 12 min.", "BoltzTraP2, band interpolation and Boltzmann transport (32 atoms, 16 bands, 669 irreducible k-points): 16 s on 4 vCPUs (AMD EPYC).", "Together these used 3.1 vCPU-hours."]}}